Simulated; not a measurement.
{"title": "Diffusion of Ru through Mo₃Si, as an interstitial", "series": ["Guests in Mo₃Si, between the sites", "Ru in silicides, between the sites"], "method": "Plane-wave PAW DFT in our DFT code, in a neutral periodic cell of the ideal crystal, of fixed size, at 0 K, with no zero-point energy or spin–orbit coupling. The learned potential PET-MAD-S 1.6 proposed starting structures, and gives none of the values. r²SCAN relaxed them with quicker settings: a 2×2×2 k-mesh, a smearing of 0.2 eV, coarser grids, larger cores for a host's late metals, and plane waves that fade out around 390 eV. r²SCAN's energies are single points at those structures, on a 5×5×5 mesh (interpolated from a coarser one) with that cutoff at 450 eV and a search for lower electronic and magnetic states, and are extrapolated from a smearing of 0.1 eV to none. PBEsol, RPBE and optB86b-vdW gave single points on the coarse mesh, with spin only where r²SCAN has moments and with those structures stretched to each one's own lattice, and take r²SCAN's correction for the mesh.", "search": "The potential found 9 forms and tried 56 paths between them. r²SCAN then made 18 relaxations, screened the saddles that could matter by single points, and made 6 climbing-image elastic bands, from bent starts. No saddle's vibrations were calculated. The search lets the guest push out a host atom that stays near, but adds no other defect to the ideal crystal. This is diffusion through the perfect lattice, while in a real film grain boundaries are often much faster.", "definitions": "The migration barrier is the highest saddle of the lowest path found on which the guest can travel without end, over the defect's lowest form. The highest saddle over the guest's own element is the solution energy plus the barrier. The guest comes from hexagonal close-packed Ru. A relaxation volume is by how much the defect would swell a free crystal, and directions are on the conventional cell's three axes.", "known_errors": "Interstitials' barriers in compounds haven't been checked against measurements. In tests, a final mesh 1.6 times as dense moved 9 barriers by 0.01 eV on average (0.4% of their size, and 0.03 eV at most), and 21 vacancies' formation energies by 0.03 eV on average (1.4% of their size, and 0.13 eV at most). Cells of twice the size moved 14 barriers by 0.09 eV on average (3.0% of their size, and 0.39 eV at most), and 12 vacancies' formation energies by 0.07 eV on average (2.3% of their size, and 0.29 eV at most). VASP in our DFT code's place moved 7 barriers by 0.01 eV on average (0.3% of their size, and 0.02 eV at most), and 4 vacancies' formation energies by 0.01 eV on average (0.3% of their size, and 0.02 eV at most). The search can miss a lower path or form. Of 53 routes that a test searched again, twice as hard and with other potentials, 4 ended with a saddle or a resting form over 0.1 eV lower, and 2 with one that much higher, by up to 23% of the barrier. ", "host": {"name": "Mo₃Si", "structure": "Cr₃Si type (A15)", "space_group": "Pm-3n (223)", "r²SCAN lattice constants, Å": [4.884, 4.884, 4.884], "r²SCAN bulk modulus, GPa": 264, "supercell": "128 sites, at least 13.81 Å from their images", "formation energy, eV per atom": {"r²SCAN": -0.33, "PBEsol": -0.37, "RPBE": -0.31, "optB86b-vdW": -0.31}, "r²SCAN mean Bader charges, e": {"Mo": 0.21, "Si": -0.62}, "r²SCAN chemical potentials, in eV from the pure elements'": {"Mo-rich": {"Mo": 0.0, "Si": -1.32}, "Si-rich": {"Mo": -0.44, "Si": 0.0}}}, "values": {"migration barrier, eV": {"r²SCAN": 1.52, "PBEsol": 1.57, "RPBE": 1.49, "optB86b-vdW": 1.51}, "solution energy, eV": {"r²SCAN": 6.01, "PBEsol": 6.01, "RPBE": 5.51, "optB86b-vdW": 5.73}, "highest saddle over the guest's own element, eV": {"r²SCAN": 7.54, "PBEsol": 7.58, "RPBE": 7.01, "optB86b-vdW": 7.24}, "directions": "That barrier is for travel in all three dimensions.", "agreement": "r²SCAN, PBEsol, RPBE and optB86b-vdW put the migration barrier from 1.49 to 1.57 eV, a spread of 5% of r²SCAN's value."}, "rates": {"about": "Each is log₁₀ of a rate in s⁻¹, as ν exp(−E/kT) with that functional's energy. ν is 3 THz, the frequency in a sine-shaped well of the limiting hop's r²SCAN height, length and mass. That leaves out the entropy and the number of equivalent hops, which can add two or more decades, and an error of 0.1 eV is 0.75 decades at 400 °C.", "one interstitial's passages over the highest saddle": {"100 °C": {"r²SCAN": -8.1, "PBEsol": -8.7, "RPBE": -7.7, "optB86b-vdW": -7.9}, "400 °C": {"r²SCAN": 1.1, "PBEsol": 0.7, "RPBE": 1.3, "optB86b-vdW": 1.2}, "800 °C": {"r²SCAN": 5.3, "PBEsol": 5.1, "RPBE": 5.5, "optB86b-vdW": 5.4}}}, "the lowest form, in r²SCAN": {"form": "The guest lies off the sites, 0.99 Å from the nearest. Empty or shared site: Mo (1.0 Å from the guest). An atom of Mo (3.0 Å from the guest) stands on a site of Si. An atom of Si lies off the sites, 2.11 Å from the guest.", "guest's nearest atoms' distances, Å": {"Si": [2.11, 2.25, 2.65], "Mo": [2.44, 2.57, 2.6, 2.62, 2.65]}, "guest's Bader charge, e": -1.64, "guest's Bader volume, Å³": 16.7, "guest's moment, μB": 0.0, "relaxation volume, Å³": 22.4, "atoms around the guest (x y z from it, Å)": "Si -0.63 0.02 -2.01; Si -0.31 1.40 1.74; Mo 1.04 -1.37 1.73; Mo -1.48 -1.30 1.66; Mo 2.25 1.26 0.33; Mo -0.29 2.41 -1.01; Si 2.16 -1.23 -0.91; Mo -0.24 -2.43 -1.01; Mo -2.67 1.24 0.28; Mo -2.60 -1.18 -0.93; Mo 2.07 1.19 -2.16"}, "the highest saddle, in r²SCAN": {"on a hop in which": "the guest moves 2.44 Å", "guest's nearest atoms' distances, Å": {"Si": [2.1], "Mo": [2.25, 2.35, 2.35]}, "guest's Bader charge, e": -1.25, "guest's Bader volume, Å³": 16.3, "guest's moment, μB": 0.0, "relaxation volume, Å³": 25.0, "atoms around the guest (x y z from it, Å)": "Si -1.16 -1.75 0.00; Mo 2.25 0.08 0.00; Mo -1.00 1.67 -1.32; Mo -1.00 1.67 1.32; Mo 0.45 -1.15 -2.46; Mo 0.45 -1.15 2.46; Mo 1.65 -2.35 0.00; Mo 1.67 2.53 0.00; Si 1.65 1.33 -2.42; Si 1.65 1.34 2.43; Mo -3.27 0.12 0.00; Mo -2.01 -1.11 -2.41; Mo -2.01 -1.11 2.41"}, "path": {"about": "Energies here are r²SCAN's with the quicker settings, over form A, which is the lowest with the final ones. These hops can be repeated without end, and each round advances the guest by 2.44 Å along [0 0 1] on average.", "forms": {"A": {"energy, eV": 0.0, "form": "The guest lies off the sites, 0.99 Å from the nearest. Empty or shared site: Mo (1.0 Å from the guest). An atom of Mo (3.0 Å from the guest) stands on a site of Si. An atom of Si lies off the sites, 2.11 Å from the guest."}, "B": {"energy, eV": 0.38, "form": "The guest lies off the sites, 1.73 Å from the nearest."}}, "hops": [{"from": "B", "to": "B", "in which": "the guest moves 2.44 Å", "top, eV": 1.5}]}, "run_times": ["r²SCAN relaxation of the perfect supercell, in our DFT code (128 atoms): 153 s on 16 vCPUs (Intel Xeon).", "r²SCAN single points at the full cutoff, on the fine mesh with a search for lower electronic states, and on the coarse mesh, in our DFT code, 3 runs (128 to 129 atoms): 41 to 44 s each on one H100.", "single points in PBEsol, RPBE, optB86b-vdW, in our DFT code, 2 runs (128 to 129 atoms): 12 to 20 s each on one H100.", "relaxations of a reference crystal or molecule in each functional, in our DFT code, 8 runs (1 to 8 atoms): 5 to 21 s each on 8 vCPUs (AMD EPYC).", "a search for forms and paths with the learned potential PET-MAD-S 1.6, which only proposes structures (129 atoms): 1,719 s on 8 vCPUs (AMD EPYC).", "a stretch of the search for the lowest path, which is many r²SCAN relaxations and elastic bands, in our DFT code (129 atoms): 295 s on one H100."]}